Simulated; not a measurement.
{"material": "P2₁3 CoSi(100) on Ia-3 In₂O₃(100)", "family": "metals on semiconductors and insulators", "design": {"substrate": "In2O3", "film": "CoSi", "fit": 1}, "method": "One abrupt interface between two stoichiometric slabs in vacuum, at 0 K, with the film strained to the substrate. Indices are on the axes of each space group's standard setting. Each crystal was relaxed beforehand in r²SCAN+rVV10 in VASP. The learned potential PET-MAD ranked its faces and endings, and with D3 chose the arrangement, and but for magnetic metals and some other magnets set the film's thinning and inner displacements and each slab's far face, which DFT holds as they are. r²SCAN+rVV10 in our DFT code (PAW, 480 eV, dipole correction) relaxed up to 6 Å on each side of the interface, and the same atoms of each slab alone, for up to three pairs of endings. The values are those of the pair with the highest work of separation less the cost of its two cuts, which is the potential's less what the bare slabs gain in DFT. That pair's bare substrate is then looked up in a table, made once beforehand, of the slabs that this library's calculations relaxed for the same cut of that face. The lowest in the same cell and on the same k-mesh is taken, unless one on another mesh, or in a smaller cell that tiles this one, is clearly lower. Any with more paired anions is passed over. The table's slab is run as it stands, in this cell and on this k-mesh, and here it's 0.41 J/m² lower than the search's own. So the work of separation, the substrate's bare levels and the dipole are that slab's. The bare film is the search's own, and may not be its lowest. The field that carries the joined cell's band edges to the interface is still fitted with the search's own slab. Band edges are those of the unstrained bulk crystals in HSE06, plus any spin–orbit shift, lined up by the atoms' potentials in each slab's middle, and followed to the interface along any field there. The spin–orbit shifts of In₂O₃ are from r²SCAN in VASP.", "check_against_measurements": {"summary": "The barriers were compared with published measurements on 249 pairs, whatever face was measured and with a pair's two barriers related by its measured gap, and were 0.45 eV off for electrons and 0.53 for holes (root mean square), with the largest misses on wide gaps. Their differences between two substrates under one metal beat predicting none, though for electrons only narrowly without the gaps of over 5 eV, but those between two metals on one substrate didn't: they were 0.44 eV off against 0.38, though 70% of those measured at 0.2 eV or more had the right sign. The works were compared with those of 62 pairs, mostly from liquid drops on ceramics or glass and then raised by 28% (the median by which the solid metals' calculated surface energies exceed their liquids' measured surface tensions), and were 0.76 J/m² too high on average, most of all on nitrides, SiC and diamond, and their differences were worse than predicting none (1.04 against 0.54 J/m²). The dipole is unchecked. Where two metals' barriers were calculated to differ by 0.65 eV or more, the measured difference was typically a third of that, so a ranking of metals is the calculation's, and may not hold in real contacts. The 25 electron barriers that were calculated at 0.6 eV or less, with 1.5 eV or more for holes, were 0.5 eV too low on average. About a fifth of the library was added after this comparison: most of its magnets, ordered alloys and semimetals, every crystal of over 24 atoms, and those with Pr, Nd or a noble gas. Eleven electron barriers with those metals, seven of them Cr's, were then 0.77 eV off, or 0.43 without Cr on BN, which was 2.2 eV too low. Three more were stopped unfinished.", "properties": {"electron barrier": {"bar": "missed, with an error in a change of substrate of 0.63 eV, against a bar of 0.40 and 1.31 for predicting no change", "least_change_taken_as_resolved": "0.65 eV"}, "hole barrier": {"bar": "missed, with an error in a change of substrate of 0.80 eV, against a bar of 0.40 and 1.71 for predicting no change", "least_change_taken_as_resolved": "0.8 eV"}}, "failed": {"a barrier's change between two metals on one substrate": "an error of 0.44 eV, against a bar of 0.40 and 0.38 for predicting no change", "work of separation": "an error in a change of 1.04 J/m², against a bar of 0.45 and 0.54 for predicting no change"}}, "known_limit": "Against measurements of liquid metals on crystals with a gap, this method's works of separation did worse than predicting no change. They are those of ideal, clean faces, and can be many times the measured ones, above all on diamond, SiC and nitrides.", "warnings": ["Only those faces of In₂O₃ that have small cells were tried, so it may have one of lower energy.", "Nothing tests how far the two crystals would react in time, or whether this interface could be grown. Other faces, endings or oxygen contents can give very different values."], "caution": "Some of these results are doubtful; see the notes after them.", "substrate": {"formula": "In2O3", "space_group": "Ia-3", "lattice_lengths_A": [10.15, 10.15, 10.15], "face": "(100)", "cells_in_the_ending": 1, "outer_planes_before_relaxing": "O, In₂ at 1.2 Å, In₂ at 1.5 Å, O₇ at 2.4 Å (the cut goes through a plane of O₈, and leaves it partly filled, with O)", "on_the_relaxed_bare_face": "each element's outermost atom lies at a depth of 0.0 Å for O and 1.2 Å for In", "hse06_gap_eV": 2.6, "r2scan_rvv10_gap_without_spin_orbit_coupling_eV": 1.61, "spin_orbit_coupling_included": true, "bare_ionisation_energy_eV": 8.23, "bare_electron_affinity_eV": 5.63}, "film": {"formula": "CoSi", "space_group": "P2_13", "lattice_lengths_A": [4.376, 4.376, 4.376], "face": "(100)", "cells_in_the_ending": 1, "outer_planes_before_relaxing": "CoSi, CoSi at 0.9 Å, CoSi at 2.2 Å", "on_the_relaxed_bare_face": "each element's outermost atom lies at a depth of 0.0 Å for Si and 0.0 Å for Co", "note": "The lattice lengths are the unstrained crystal's, and the bare levels the strained film's.", "bare_work_function_eV": 4.64}, "fit": "5 cells of CoSi(100) on 1 of In₂O₃(100), with [012] along [001], in 103.0 Å² and 280 atoms; the film is strained by +3.7% and +3.7% in the plane and −2.1% along its normal", "values": {"electron_barrier_eV": -0.49, "hole_barrier_eV": 3.09, "work_of_separation_J_per_m2": 1.69, "shortest_distance_across_A": 1.67, "interface_dipole_eV": -0.51}, "standard_errors": {"electron_barrier_eV": 0.49, "hole_barrier_eV": 0.49, "interface_dipole_eV": 0.49}, "definitions": {"electron_barrier_eV": "The substrate's conduction edge less the Fermi level.", "hole_barrier_eV": "The Fermi level less the substrate's valence edge.", "work_of_separation_J_per_m2": "The energy to part the interface into two relaxed slabs, with the film still strained.", "shortest_distance_across_A": "The shortest distance between an atom of the substrate and one of the film.", "interface_dipole_eV": "How far joining raises the film's levels against the substrate's, from where a common vacuum level puts them.", "standard_errors": "Rough allowances for tied endings, a field in a slab, charge in r²SCAN's bands or a semimetal's gap on the k-mesh. They aren't statistical, and leave out the method's own error."}, "search": ["the learned potential PET-MAD, with D3's dispersion, relaxed 96 placings of 2 pairs of endings, and has a work of separation of 2.19 J/m² for this one, against its own bare slabs", "In₂O₃ ends, before relaxing and in one cell of its face, in O, In₂ at 1.2 Å, In₂ at 1.5 Å, O₇ at 2.4 Å (the cut goes through a plane of O₈, and leaves it partly filled, with O)", "CoSi ends, before relaxing and in one cell of its face, in CoSi, CoSi at 0.9 Å, CoSi at 2.2 Å", "CoSi is chiral, and the search may have laid it in either hand"], "other_endings": ["with In₂O₃ ending in O₂, In₂ at 1.2 Å, In₂ at 1.5 Å, O₆ at 2.3 Å (the cut goes through a plane of O₈, and leaves it partly filled, with O₂), the search's own cells rank 0.38 J/m² behind in the same DFT, and that pair was taken no further"], "bonding": "shortest distance across 1.67 Å (Si–O, the film's atom first); contacts within 1.17 times their covalent radii and 0.7 Å of both atoms' shortest: Si–O 4.9 per nm² at 1.67–1.76 Å, Co–O 1.9 per nm² at 1.91–1.98 Å, Co–In 3.9 per nm² at 2.34–2.70 Å, Si–In 2.9 per nm² at 2.54–2.89 Å", "structure": {"cell_A": [[10.15, 0.0, 0.0], [0.0, 10.15, 0.0], [0.0, 0.0, 48.0]], "symbols": "O In In In In O O O O O O O O O O O In In In In In In In In O O O O O O O O O O O O In In In In In In In In O O O O O O O O O O O O In In In In In In In In O O O O O O O O O O O O In In In In In In In In O O O O O O O O O O O O In In In In In In In In O O O O O O O O O O O O In In In In In In In In O O O O O O O O O O O O In In In In In In In In O O O O O O O O O O O In In In In O Co Si Si Co Co Si Si Co Co Si Si Co Co Si Si Co Co Si Si Co Co Si Si Co Co Si Si Co Co Si Si Co Co Si Si Co Co Si Si Co Co Si Si Co Co Si Si Co Co Si Si Co Co Si Si Co Co Si Si Co Co Si Si Co Co Si Si Co Co Si Si Co Co Si Si Co Co Si Si Co Co Si Si Co Co Si Si Co Co Si Si Co Co Si Si Co Co Si Si Co Co Si Si Co Co Si Si Co Co Si Si Co Co Si Si Co Co Si Si Co", "substrate_atoms": 160, "positions_from_the_learned_potential_A": [[9.06, 6.18, 6.95], [4.91, 7.55, 8.48], [9.81, 7.58, 8.16], [2.46, 0.05, 8.69], [8.01, 5.12, 8.37], [1.59, 8.31, 8.6], [9.25, 3.57, 9.16], [6.76, 7.0, 8.71], [3.76, 1.6, 9.05], [3.71, 6.11, 9.25], [8.89, 9.05, 9.24], [6.85, 0.97, 9.25], [6.5, 4.15, 9.44], [1.1, 1.17, 9.7], [9.12, 6.37, 9.83], [4.01, 9.01, 9.56], [7.69, 7.78, 10.55], [7.72, 2.53, 10.27], [2.57, 2.4, 10.62], [2.56, 7.49, 10.5], [5.23, 0.53, 10.39], [10.04, 4.73, 10.7], [10.08, 9.92, 10.67], [5.19, 5.23, 10.59], [9.01, 1.28, 11.56], [3.97, 3.8, 11.49], [6.16, 8.99, 11.47], [1.17, 6.22, 11.51], [3.58, 1.02, 11.87], [1.59, 8.98, 11.75], [6.66, 6.25, 11.81], [8.54, 3.94, 11.93], [3.91, 6.59, 11.96], [6.3, 1.67, 11.93], [8.94, 8.68, 12.09], [1.24, 3.5, 11.86], [2.58, 5.07, 12.74], [7.54, 0.09, 12.73], [9.78, 2.54, 13.09], [0.34, 7.61, 13.07], [5.43, 7.64, 13.04], [4.77, 2.49, 13.09], [7.59, 5.09, 13.41], [2.55, 10.12, 13.4], [6.28, 3.51, 14.17], [3.87, 8.58, 14.17], [1.2, 1.57, 14.17], [8.95, 6.64, 14.17], [6.64, 9.04, 14.26], [8.58, 1.11, 14.26], [3.51, 3.96, 14.26], [1.57, 6.19, 14.26], [1.11, 8.95, 14.63], [6.19, 6.28, 14.63], [3.96, 1.2, 14.63], [9.04, 3.87, 14.63], [2.54, 2.54, 15.6], [2.54, 7.61, 15.6], [7.61, 7.61, 15.6], [7.61, 2.54, 15.6], [0.0, 5.42, 15.6], [5.08, 9.81, 15.6], [5.08, 4.73, 15.6], [0.0, 0.34, 15.6], [3.96, 6.28, 16.57], [9.04, 8.95, 16.57], [1.11, 3.87, 16.57], [6.19, 1.2, 16.57], [8.58, 6.19, 16.93], [6.64, 3.96, 16.93], [1.57, 1.11, 16.93], [3.51, 9.04, 16.93], [8.95, 1.57, 17.02], [1.2, 6.64, 17.02], [3.87, 3.51, 17.02], [6.28, 8.58, 17.02], [7.61, 0.0, 17.79], [2.54, 5.08, 17.79], [4.73, 7.61, 18.13], [5.42, 2.54, 18.13], [0.34, 2.54, 18.13], [9.81, 7.61, 18.13], [2.54, 0.0, 18.47], [7.61, 5.08, 18.47], [1.2, 8.58, 19.24], [8.95, 3.51, 19.24], [6.28, 6.64, 19.24], [3.87, 1.57, 19.24], [1.57, 3.96, 19.33], [3.51, 6.19, 19.33], [8.58, 9.04, 19.33], [6.64, 1.11, 19.33], [6.19, 3.87, 19.7], [1.11, 1.2, 19.7], [9.04, 6.28, 19.7], [3.96, 8.95, 19.7], [7.61, 7.61, 20.67], [7.61, 2.54, 20.67], [2.54, 2.54, 20.67], [2.54, 7.61, 20.67], [5.08, 0.34, 20.67], [0.0, 4.73, 20.67], [0.0, 9.81, 20.67], [5.08, 5.42, 20.67], [9.04, 1.2, 21.64], [3.96, 3.87, 21.64], [6.19, 8.95, 21.64], [1.11, 6.28, 21.64], [3.51, 1.11, 22.01], [1.57, 9.04, 22.01], [6.64, 6.19, 22.01], [8.58, 3.96, 22.01], [3.87, 6.64, 22.1], [6.28, 1.57, 22.1], [8.95, 8.58, 22.1], [1.2, 3.51, 22.1], [2.52, 5.07, 22.86], [7.58, 0.01, 22.81], [9.83, 2.53, 23.15], [0.32, 7.58, 23.21], [5.41, 7.64, 23.16], [4.74, 2.56, 23.15], [7.65, 5.12, 23.52], [2.58, 10.14, 23.5], [6.28, 3.6, 24.17], [3.92, 8.63, 24.31], [1.22, 1.52, 24.37], [8.94, 6.62, 24.56], [6.59, 9.12, 24.47], [8.55, 1.14, 24.29], [3.49, 3.95, 24.37], [1.49, 6.17, 24.52], [1.17, 8.89, 24.75], [6.17, 6.38, 24.79], [4.01, 1.2, 24.73], [9.12, 3.91, 24.72], [2.61, 2.47, 25.7], [2.64, 7.65, 25.65], [7.5, 7.69, 25.75], [7.63, 2.62, 25.57], [10.15, 5.33, 25.86], [5.08, 9.89, 25.81], [5.07, 4.77, 25.64], [10.08, 0.23, 25.51], [3.7, 6.17, 26.55], [8.93, 8.93, 26.51], [1.24, 3.82, 26.74], [6.33, 1.25, 26.68], [6.77, 4.14, 26.81], [1.85, 0.99, 27.38], [3.42, 9.21, 26.98], [9.17, 1.63, 26.79], [9.92, 5.97, 28.02], [3.99, 3.37, 27.03], [6.21, 8.65, 27.52], [7.86, 0.11, 27.69], [2.7, 4.93, 27.86], [5.77, 2.87, 28.11], [0.35, 2.33, 28.18], [1.4, 4.36, 29.57], [7.4, 4.6, 40.99], [5.65, 2.89, 41.05], [5.39, 5.66, 40.46], [7.64, 1.95, 40.24], [5.98, 3.83, 38.98], [5.78, 1.36, 38.97], [8.08, 2.75, 38.19], [3.85, 2.39, 38.11], [7.47, 4.56, 36.9], [5.67, 3.0, 36.85], [5.4, 5.67, 36.05], [7.59, 1.96, 36.0], [6.0, 3.86, 34.77], [5.77, 1.36, 34.72], [8.09, 2.75, 33.94], [3.83, 2.36, 33.86], [7.49, 4.58, 32.68], [5.63, 2.97, 32.6], [5.46, 5.68, 31.88], [7.54, 1.99, 31.87], [6.09, 3.85, 30.61], [5.84, 1.07, 30.36], [8.04, 2.83, 29.82], [4.03, 2.45, 29.92], [3.34, 6.63, 40.99], [1.59, 4.92, 41.05], [1.33, 7.69, 40.46], [3.58, 3.98, 40.24], [1.92, 5.86, 38.98], [1.72, 3.39, 38.97], [4.02, 4.78, 38.19], [9.94, 4.42, 38.11], [3.41, 6.59, 36.9], [1.61, 5.03, 36.85], [1.34, 7.7, 36.05], [3.53, 3.99, 36.0], [1.94, 5.89, 34.77], [1.71, 3.39, 34.72], [4.02, 4.78, 33.94], [9.95, 4.46, 33.86], [3.44, 6.6, 32.67], [1.62, 5.06, 32.56], [1.32, 7.72, 31.76], [3.56, 4.04, 31.85], [2.07, 5.96, 30.51], [1.89, 2.94, 30.43], [4.21, 4.93, 29.91], [9.63, 4.4, 29.56], [5.37, 0.54, 40.99], [3.62, 8.98, 41.05], [3.36, 1.6, 40.46], [5.61, 8.04, 40.24], [3.95, 9.92, 38.98], [3.75, 7.45, 38.97], [6.05, 8.84, 38.19], [1.82, 8.48, 38.11], [5.44, 0.5, 36.9], [3.64, 9.09, 36.85], [3.37, 1.61, 36.05], [5.56, 8.05, 36.0], [3.97, 9.95, 34.77], [3.74, 7.45, 34.72], [6.03, 8.83, 33.93], [1.83, 8.48, 33.86], [5.4, 0.47, 32.66], [3.61, 9.08, 32.48], [3.36, 1.46, 31.77], [5.57, 8.08, 31.78], [4.03, 9.84, 30.31], [3.81, 7.48, 30.28], [6.1, 8.68, 29.26], [1.78, 8.4, 29.64], [1.31, 2.57, 40.99], [9.71, 0.86, 41.05], [9.46, 3.63, 40.46], [1.55, 10.07, 40.24], [10.04, 1.8, 38.98], [9.84, 9.48, 38.97], [1.99, 0.72, 38.19], [7.91, 0.36, 38.11], [1.38, 2.53, 36.9], [9.73, 0.97, 36.85], [9.46, 3.64, 36.05], [1.5, 10.08, 36.0], [10.06, 1.83, 34.77], [9.83, 9.48, 34.72], [1.97, 0.7, 33.9], [7.9, 0.35, 33.9], [1.39, 2.54, 32.65], [9.71, 0.92, 32.58], [9.46, 3.73, 31.78], [1.51, 10.08, 31.76], [10.01, 1.91, 30.64], [9.99, 9.48, 30.17], [2.65, 9.94, 28.25], [8.02, 0.46, 30.01], [9.43, 8.66, 40.99], [7.68, 6.95, 41.05], [7.42, 9.72, 40.46], [9.67, 6.01, 40.24], [8.01, 7.89, 38.98], [7.81, 5.42, 38.97], [10.11, 6.81, 38.19], [5.88, 6.45, 38.11], [9.5, 8.62, 36.9], [7.7, 7.06, 36.85], [7.43, 9.73, 36.05], [9.62, 6.02, 36.0], [8.03, 7.92, 34.77], [7.8, 5.42, 34.72], [10.11, 6.81, 33.9], [5.91, 6.48, 33.9], [9.51, 8.62, 32.65], [7.71, 7.08, 32.53], [7.38, 9.65, 31.86], [9.65, 6.08, 31.69], [8.05, 7.92, 30.47], [7.82, 5.44, 30.35], [0.0, 6.96, 29.37], [5.86, 6.45, 29.83]], "relaxed_positions_A": [[9.06, 6.18, 6.95], [4.91, 7.55, 8.48], [9.81, 7.58, 8.16], [2.46, 0.05, 8.69], [8.01, 5.12, 8.37], [1.59, 8.31, 8.6], [9.25, 3.57, 9.16], [6.76, 7.0, 8.71], [3.76, 1.6, 9.05], [3.71, 6.11, 9.25], [8.89, 9.05, 9.24], [6.85, 0.97, 9.25], [6.5, 4.15, 9.44], [1.1, 1.17, 9.7], [9.12, 6.37, 9.83], [4.01, 9.01, 9.56], [7.69, 7.78, 10.55], [7.72, 2.53, 10.27], [2.57, 2.4, 10.62], [2.56, 7.49, 10.5], [5.23, 0.53, 10.39], [10.04, 4.73, 10.7], [10.08, 9.92, 10.67], [5.19, 5.23, 10.59], [9.01, 1.28, 11.56], [3.97, 3.8, 11.49], [6.16, 8.99, 11.47], [1.17, 6.22, 11.51], [3.58, 1.02, 11.87], [1.59, 8.98, 11.75], [6.66, 6.25, 11.81], [8.54, 3.94, 11.93], [3.91, 6.59, 11.96], [6.3, 1.67, 11.93], [8.94, 8.68, 12.09], [1.24, 3.5, 11.86], [2.58, 5.07, 12.74], [7.54, 0.09, 12.73], [9.78, 2.54, 13.09], [0.34, 7.61, 13.07], [5.43, 7.64, 13.04], [4.77, 2.49, 13.09], [7.59, 5.09, 13.41], [2.55, 10.12, 13.4], [6.28, 3.51, 14.17], [3.87, 8.58, 14.17], [1.2, 1.57, 14.17], [8.95, 6.64, 14.17], [6.64, 9.04, 14.26], [8.58, 1.11, 14.26], [3.51, 3.96, 14.26], [1.57, 6.19, 14.26], [1.11, 8.95, 14.63], [6.19, 6.28, 14.63], [3.96, 1.2, 14.63], [9.04, 3.87, 14.63], [2.54, 2.54, 15.6], [2.54, 7.61, 15.6], [7.61, 7.61, 15.6], [7.61, 2.54, 15.6], [0.0, 5.42, 15.6], [5.08, 9.81, 15.6], [5.08, 4.73, 15.6], [0.0, 0.34, 15.6], [3.96, 6.28, 16.57], [9.04, 8.95, 16.57], [1.11, 3.87, 16.57], [6.19, 1.2, 16.57], [8.58, 6.19, 16.93], [6.64, 3.96, 16.93], [1.57, 1.11, 16.93], [3.51, 9.04, 16.93], [8.95, 1.57, 17.02], [1.2, 6.64, 17.02], [3.87, 3.51, 17.02], [6.28, 8.58, 17.02], [7.61, 0.0, 17.79], [2.54, 5.08, 17.79], [4.73, 7.61, 18.13], [5.42, 2.54, 18.13], [0.34, 2.54, 18.13], [9.81, 7.61, 18.13], [2.54, 0.0, 18.47], [7.61, 5.08, 18.47], [1.2, 8.58, 19.24], [8.95, 3.51, 19.24], [6.28, 6.64, 19.24], [3.87, 1.57, 19.24], [1.57, 3.96, 19.33], [3.51, 6.19, 19.33], [8.58, 9.04, 19.33], [6.64, 1.11, 19.33], [6.19, 3.87, 19.7], [1.11, 1.2, 19.7], [9.04, 6.28, 19.7], [3.96, 8.95, 19.7], [7.61, 7.61, 20.67], [7.61, 2.54, 20.67], [2.54, 2.54, 20.67], [2.54, 7.61, 20.67], [5.08, 0.34, 20.67], [0.0, 4.73, 20.67], [0.0, 9.81, 20.67], [5.08, 5.42, 20.67], [9.04, 1.2, 21.64], [3.96, 3.87, 21.64], [6.19, 8.95, 21.64], [1.11, 6.28, 21.64], [3.51, 1.11, 22.01], [1.57, 9.04, 22.01], [6.64, 6.19, 22.01], [8.58, 3.96, 22.01], [3.87, 6.64, 22.1], [6.28, 1.57, 22.1], [8.95, 8.58, 22.1], [1.2, 3.51, 22.1], [2.52, 5.08, 22.88], [7.58, 0.0, 22.84], [9.84, 2.54, 23.17], [0.31, 7.58, 23.23], [5.41, 7.64, 23.19], [4.74, 2.55, 23.16], [7.66, 5.13, 23.53], [2.59, 10.12, 23.51], [6.29, 3.6, 24.16], [3.92, 8.61, 24.33], [1.23, 1.51, 24.35], [8.93, 6.65, 24.55], [6.59, 9.1, 24.48], [8.56, 1.15, 24.29], [3.49, 3.94, 24.36], [1.5, 6.17, 24.51], [1.17, 8.9, 24.75], [6.18, 6.37, 24.8], [4.01, 1.18, 24.73], [9.13, 3.93, 24.72], [2.6, 2.46, 25.7], [2.63, 7.65, 25.7], [7.5, 7.68, 25.8], [7.64, 2.64, 25.57], [10.15, 5.36, 25.88], [5.08, 9.88, 25.84], [5.08, 4.77, 25.64], [10.1, 0.23, 25.53], [3.7, 6.15, 26.55], [8.94, 8.95, 26.52], [1.24, 3.81, 26.74], [6.33, 1.27, 26.65], [6.78, 4.16, 26.81], [1.82, 1.01, 27.38], [3.4, 9.23, 27.01], [9.18, 1.66, 26.77], [9.9, 5.99, 28.04], [4.02, 3.33, 27.0], [6.21, 8.66, 27.58], [7.87, 0.14, 27.69], [2.73, 4.87, 27.86], [5.78, 2.87, 28.11], [0.33, 2.35, 28.19], [1.41, 4.37, 29.59], [7.4, 4.59, 41.01], [5.65, 2.87, 41.07], [5.39, 5.65, 40.48], [7.64, 1.93, 40.26], [5.98, 3.82, 39.0], [5.78, 1.34, 38.99], [8.08, 2.74, 38.21], [3.85, 2.37, 38.13], [7.47, 4.55, 36.92], [5.66, 2.98, 36.87], [5.4, 5.66, 36.07], [7.58, 1.95, 36.02], [5.99, 3.85, 34.79], [5.77, 1.34, 34.74], [8.08, 2.75, 33.97], [3.81, 2.35, 33.88], [7.46, 4.56, 32.68], [5.62, 2.96, 32.61], [5.45, 5.69, 31.89], [7.55, 1.99, 31.88], [6.07, 3.85, 30.6], [5.81, 1.11, 30.39], [8.03, 2.82, 29.83], [4.02, 2.48, 29.89], [3.34, 6.62, 41.01], [1.59, 4.9, 41.07], [1.33, 7.68, 40.48], [3.58, 3.96, 40.26], [1.92, 5.85, 39.0], [1.72, 3.37, 38.99], [4.02, 4.77, 38.21], [9.94, 4.4, 38.13], [3.41, 6.58, 36.92], [1.6, 5.01, 36.87], [1.34, 7.69, 36.07], [3.52, 3.98, 36.02], [1.93, 5.88, 34.79], [1.71, 3.37, 34.74], [4.01, 4.77, 33.96], [9.93, 4.44, 33.89], [3.43, 6.6, 32.67], [1.61, 5.05, 32.58], [1.3, 7.73, 31.79], [3.57, 4.02, 31.84], [2.02, 6.0, 30.54], [1.88, 2.94, 30.44], [4.21, 4.95, 29.92], [9.65, 4.39, 29.63], [5.37, 0.53, 41.01], [3.62, 8.96, 41.07], [3.36, 1.59, 40.48], [5.61, 8.02, 40.26], [3.95, 9.91, 39.0], [3.75, 7.43, 38.99], [6.05, 8.83, 38.21], [1.82, 8.46, 38.13], [5.44, 0.49, 36.92], [3.63, 9.07, 36.87], [3.37, 1.6, 36.07], [5.55, 8.04, 36.02], [3.96, 9.94, 34.79], [3.74, 7.43, 34.74], [6.03, 8.82, 33.94], [1.82, 8.48, 33.88], [5.39, 0.45, 32.66], [3.6, 9.07, 32.49], [3.38, 1.47, 31.78], [5.59, 8.09, 31.74], [4.01, 9.86, 30.29], [3.8, 7.48, 30.29], [6.15, 8.76, 29.34], [1.77, 8.41, 29.66], [1.31, 2.56, 41.01], [9.71, 0.84, 41.07], [9.45, 3.62, 40.48], [1.55, 10.05, 40.26], [10.04, 1.79, 39.0], [9.84, 9.46, 38.99], [1.99, 0.71, 38.21], [7.91, 0.34, 38.13], [1.38, 2.52, 36.92], [9.72, 0.95, 36.87], [9.46, 3.63, 36.07], [1.49, 10.07, 36.02], [10.05, 1.82, 34.79], [9.83, 9.46, 34.74], [1.96, 0.69, 33.92], [7.89, 0.34, 33.92], [1.39, 2.54, 32.64], [9.71, 0.92, 32.6], [9.44, 3.73, 31.81], [1.51, 10.09, 31.76], [10.0, 1.9, 30.65], [9.94, 9.48, 30.21], [2.66, 9.99, 28.3], [7.98, 0.48, 30.0], [9.43, 8.65, 41.01], [7.68, 6.93, 41.07], [7.42, 9.71, 40.48], [9.67, 5.99, 40.26], [8.01, 7.88, 39.0], [7.81, 5.4, 38.99], [10.11, 6.8, 38.21], [5.88, 6.43, 38.13], [9.5, 8.61, 36.92], [7.69, 7.04, 36.87], [7.43, 9.72, 36.07], [9.61, 6.01, 36.02], [8.02, 7.91, 34.79], [7.8, 5.4, 34.74], [10.1, 6.8, 33.92], [5.9, 6.47, 33.92], [9.5, 8.61, 32.65], [7.7, 7.05, 32.55], [7.39, 9.65, 31.87], [9.66, 6.1, 31.68], [8.07, 7.92, 30.49], [7.82, 5.43, 30.36], [-0.01, 6.99, 29.39], [5.88, 6.48, 29.85]], "largest_force_eV_per_A": 0.028}, "notes_on_the_results": {"warnings": ["Alone, the slab of In₂O₃ has states deep in its gap, as a face that isn't fully reconstructed does. Its bare levels, the dipole and the work may therefore be far from a real surface's, and so may the line-up where the crystals hardly bond.", "The Fermi level has reached r²SCAN's own conduction band, whose carriers hold it back, so the barriers are less sure. The edges are read just behind the relaxed atoms.", "A negative barrier's size isn't reliable, since the edges were corrected after the charge had settled, and the k-mesh misses the band's extremum. It means that there is little or no barrier, and that the other is about the gap.", "The joined cell has rearranged, moving an atom of O in In₂O₃ by 1.8 Å and an atom of Si in CoSi by 1.7 Å, and another search could end elsewhere.", "The crystals have begun to react or mix, and the values include that. These atoms have lost at least half of their shortest bonds to their own crystal, and are bonded to the other: 1 O of In₂O₃ (from In to Si) and 1 Si of CoSi (from Co to O).", "Alone, the slab of In₂O₃ has rearranged, moving an atom of O by 2.9 Å. Its bare levels are that slab's, and the work is measured against it.", "The method joins the film to the table's slab again only where under 0.5 J/m² of work is left, so this joined cell is the search's own, and may not be the lowest. A lower one would have a higher work, and could have another line-up and dipole.", "The comparison with measurements had each search's own bare slabs and joined cell, so it doesn't test a work that is found this way."]}, "run_times": ["structure search with the learned potential PET-MAD and D3 (280 atoms): 1,357 s on 16 vCPUs (Intel Xeon).", "r²SCAN+rVV10 potentials and edges of a bulk crystal in our DFT code (40 atoms): 42 s on 16 vCPUs (Intel Xeon).", "HSE06 band edges of a bulk crystal in our DFT code (40 atoms): 15 s on 60 vCPUs (AMD EPYC).", "r²SCAN+rVV10 relaxation of a slab in our DFT code, 5 runs (120 to 280 atoms): 170 to 2,932 s each on 16 vCPUs (AMD EPYC, Intel Xeon).", "r²SCAN+rVV10 single point of a slab in our DFT code, 2 runs (280 atoms): 472 to 627 s each on 60 vCPUs (AMD EPYC, Intel Xeon).", "r²SCAN+rVV10 single point of a slab in our DFT code, 3 runs (120 to 160 atoms): 130 to 244 s each on 16 vCPUs (AMD EPYC, Intel Xeon).", "r²SCAN+rVV10 single point of the table's slab in our DFT code (160 atoms): 214 s on 16 vCPUs (AMD EPYC).", "HSE06 band edges of In₂O₃, at listed points and over the zone, in our DFT code (40 atoms): 23 s on 16 vCPUs (Intel Xeon)."]}